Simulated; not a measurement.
{"series": "Paramagnetic pairs with Ga on a site of Al in α-Al₂O₃, at the charge +2", "what_changes": "its partner (a small v is a vacancy)", "about": "These values are gathered from the members' own records, and the series may have further members that aren't given here. A pair of members is compared in the methods that have both. The methods disagree on it if two put it in opposite orders, each by more than any stated margin, and it's otherwise too close to tell if one is within that margin. Signs are counted likewise. A percentage is null where the mean size is within the margin. Agreement between methods doesn't show that they're right.", "quantities": [{"quantity": "the principal hyperfine coupling of ²⁷Al, for the shell and along the axis where it's largest in HSE06, in MHz", "methods_and_checks": ["These are calculated by DFT in VASP, in HSE06, a dielectric-dependent PBE0, r²SCAN and PBEsol, all at HSE06's static structure, with no spin–orbit coupling. Even in the hybrids, a small isotropic part can be off by tens of per cent or more for that reason, as each record's tests on radicals show. Each cell has one k-point. For the same spin density a coupling goes as 1/S. Against measured couplings, HSE06's median error in size was 7% for nuclei other than transition-metal guests' own, which passed our check, and 39% for those, which missed it: d³ and d⁵ ions were too small, and the d⁷ and d⁸ ions of Co, Ni and Cu too large."], "members": [{"member": "C_Al, S = 1/2", "HSE06": -28.4, "DD-PBE0": -29.2, "r²SCAN": -25.0, "PBEsol": -20.2}, {"member": "Cl_O, S = 1/2", "HSE06": -28.5, "DD-PBE0": -31.3, "r²SCAN": -22.7, "PBEsol": -17.4}, {"member": "Cu_i, S = 1/2", "note": "the PAW file's error in its metal's a is large", "HSE06": -7.32, "DD-PBE0": -7.29, "r²SCAN": -6.95, "PBEsol": -6.87}, {"member": "La_Al, S = 1", "HSE06": -10.4, "DD-PBE0": -11.5, "r²SCAN": -8.2, "PBEsol": -6.34}, {"member": "Mg_Al, S = 3/2", "note": "another state is close", "HSE06": -13.3, "DD-PBE0": -13.8, "r²SCAN": -12.6, "PBEsol": -11.4}, {"member": "N_O, S = 1/2", "HSE06": -20.4, "DD-PBE0": -21.3, "r²SCAN": -21.1, "PBEsol": -17.8}], "agreement": {"margin": 1.0, "all methods": {"on_each_member's_sign": {"agree": 6, "disagree": 0}, "on_each_pair's_order": {"agree": 12, "disagree": 1, "too_close_to_tell": 2}}, "DD-PBE0 against HSE06": {"on_each_member's_sign": {"agree": 6, "disagree": 0}, "on_each_pair's_order": {"agree": 14, "disagree": 0, "too_close_to_tell": 1}, "mean_difference": -1.01, "mean_absolute_difference_as_percent_of_the_mean_size": 5.7, "mean_absolute_difference_in_changes_between_members_as_percent_of_their_mean_size": 9.6}, "r²SCAN against HSE06": {"on_each_member's_sign": {"agree": 6, "disagree": 0}, "on_each_pair's_order": {"agree": 14, "disagree": 0, "too_close_to_tell": 1}, "mean_difference": 1.96, "mean_absolute_difference_as_percent_of_the_mean_size": 12.2, "mean_absolute_difference_in_changes_between_members_as_percent_of_their_mean_size": 25.8}, "PBEsol against HSE06": {"on_each_member's_sign": {"agree": 6, "disagree": 0}, "on_each_pair's_order": {"agree": 12, "disagree": 0, "too_close_to_tell": 3}, "mean_difference": 4.72, "mean_absolute_difference_as_percent_of_the_mean_size": 26.1, "mean_absolute_difference_in_changes_between_members_as_percent_of_their_mean_size": 44.1}}}, {"quantity": "the principal hyperfine coupling of ¹⁷O, for the shell and along the axis where it's largest in HSE06, in MHz", "methods_and_checks": ["These are calculated by DFT in VASP, in HSE06, a dielectric-dependent PBE0, r²SCAN and PBEsol, all at HSE06's static structure, with no spin–orbit coupling. Even in the hybrids, a small isotropic part can be off by tens of per cent or more for that reason, as each record's tests on radicals show. Each cell has one k-point. For the same spin density a coupling goes as 1/S. Against measured couplings, HSE06's median error in size was 7% for nuclei other than transition-metal guests' own, which passed our check, and 39% for those, which missed it: d³ and d⁵ ions were too small, and the d⁷ and d⁸ ions of Co, Ni and Cu too large."], "members": [{"member": "C_Al, S = 1/2", "HSE06": -288.0, "DD-PBE0": -307.0, "r²SCAN": -296.0, "PBEsol": -191.0}, {"member": "Cl_O, S = 1/2", "HSE06": -245.0, "DD-PBE0": -264.0, "r²SCAN": -250.0, "PBEsol": -170.0}, {"member": "Cu_i, S = 1/2", "note": "the PAW file's error in its metal's a is large", "HSE06": -72.8, "DD-PBE0": -71.0, "r²SCAN": -82.9, "PBEsol": -75.1}, {"member": "La_Al, S = 1", "HSE06": -126.0, "DD-PBE0": -135.0, "r²SCAN": -127.0, "PBEsol": -86.3}, {"member": "Mg_Al, S = 3/2", "note": "another state is close", "HSE06": -99.5, "DD-PBE0": -106.0, "r²SCAN": -104.0, "PBEsol": -67.6}, {"member": "N_O, S = 1/2", "HSE06": -41.8, "DD-PBE0": -41.1, "r²SCAN": -48.7, "PBEsol": -42.9}], "agreement": {"margin": 1.0, "all methods": {"on_each_member's_sign": {"agree": 6, "disagree": 0}, "on_each_pair's_order": {"agree": 14, "disagree": 1}}, "DD-PBE0 against HSE06": {"on_each_member's_sign": {"agree": 6, "disagree": 0}, "on_each_pair's_order": {"agree": 15, "disagree": 0}, "mean_difference": -8.5, "mean_absolute_difference_as_percent_of_the_mean_size": 6.4, "mean_absolute_difference_in_changes_between_members_as_percent_of_their_mean_size": 9.3}, "r²SCAN against HSE06": {"on_each_member's_sign": {"agree": 6, "disagree": 0}, "on_each_pair's_order": {"agree": 15, "disagree": 0}, "mean_difference": -5.92, "mean_absolute_difference_as_percent_of_the_mean_size": 4.1, "mean_absolute_difference_in_changes_between_members_as_percent_of_their_mean_size": 3.3}, "PBEsol against HSE06": {"on_each_member's_sign": {"agree": 6, "disagree": 0}, "on_each_pair's_order": {"agree": 14, "disagree": 1}, "mean_difference": 40.0, "mean_absolute_difference_as_percent_of_the_mean_size": 28.3, "mean_absolute_difference_in_changes_between_members_as_percent_of_their_mean_size": 41.3}}}]}